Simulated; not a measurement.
{"film": "amorphous Ga–Zn oxide (Ga:Zn = 1:1)", "defect": "one F in place of an O", "series": "F atoms in place of O in amorphous Ga–Zn oxide (Ga:Zn = 1:1), from site to site", "method": "Plane-wave PAW DFT in our DFT code, at the one k-point (¼, ¼, ¼) and at the film's own fixed lattice. r²SCAN found the structures, with the middle of a smooth cutoff at 330 eV in the searches and then at 540 eV. HSE06, DD-PBE0 and HISS are single points at those structures, at 510 eV. DD-PBE0 has 1/ε∞ = 0.306 of exact exchange, by the film's calculated ε∞, and HISS is a double range-separated hybrid. An even number of electrons was relaxed without spin, and then tested for a lower magnetic state in r²SCAN, but not in the hybrids. \"HSE06, relaxed\" is no single point, but has each structure converged again in HSE06. At each charge DFT relaxed starting structures about the site. Where a first round of those gave a form of the wanted sort, with an even number of electrons, a learned potential proposed more. The lowest form of that sort was taken, which needn't be the lowest in the cell. Where hops were searched, it then settled, step by step, into any lower minimum that it reaches with its charge kept, either over less than 0.2 eV or, if that minimum is no hop away, by a way no higher than its lowest hop. The film wasn't annealed about it. At +1 it's the ion F⁻ at the chosen O's site, or within 2.5 Å of it. At −1, r²SCAN searched for a form that traps two further electrons on metals, of which one lies within 4.2 Å of that site or of the ion. Where there is none, or the level (+1/−1) lies over the conduction edge, it's a shallow donor as far as this search shows, and any such trap is at most metastable. Its starts had the ion at or beside its site, so that form and level are for an ion that has had no time to diffuse away. Parting into a neutral vacancy and a distant ion is often lower, and is estimated apart, where both were calculated. That adds the vacancy's formation energy to that of the added ion that is its cell's lowest in r²SCAN, with no interaction or barrier. Charge 0 wasn't searched, since all three traps of one electron that we tested gave it to the band in a larger cell. A hop moves the defect by over 1.5 Å, or changes which anions are bonded to each other. It keeps its charge all the way, and in r²SCAN has a barrier back of at least 0.15 eV. Ways on which the charge leaves for a band weren't aimed at, and don't count. A move of under 2.5 Å counts only if the ion both loses a metal and gains one. Changing places with an O was hardly searched. A hop may only cross the void that it's in, and leaving that can take several times as much, so the lowest doesn't show how mobile it is. Its hops were aimed at places between the film's atoms. Most leave its own site vacant, though an O may move in. Those by way of a second vacancy, which may be far lower, weren't searched. A hop's barrier is r²SCAN's highest saddle over the start, with no zero-point energy or correction for images. Where it has several, those within 0.1 eV of that one were tested too, and some lower ones, as where its prefactor is large. Its rate adds the waiting time over any of them that lengthens the wait by a quarter or more in some method. An untested one may still be the slowest. A rate is along that one way, and counts no time in any minimum but the start. A hop's end may fall further. A single hop may be undone, so these aren't the activation energies of diffusion. Climbing-image nudged elastic bands (NEBs) ran towards the likeliest neighbouring minima. A saddle was sought at each hump, and any that converged was relaxed down both sides, until saddles, or NEBs with no hump, joined the two ends, or a few rounds had run. The lowest hops found are given, with each sort of end in turn. Rates are from harmonic transition-state theory with quantum modes and no thermal expansion, times Skodje and Truhlar's tunnelling factor for a parabolic barrier. A prefactor is one saddle's rate divided by exp(−barrier/kT), so it includes the zero-point energy, which the barrier leaves out. Every method's rate has r²SCAN's prefactor, in which any other mode within 15 cm⁻¹ of zero counts as 15. The modes are the whole cell's, at the lower cutoff. Structures and charges are r²SCAN's. A way that was still unjoined after a few rounds of NEBs was dropped, unless those put it under every joined hop, in which case more were run. In, Ga and Zn count as bonded to O, F or N within 2.65, 2.35 and 2.5 Å, and to Cl within 0.35 more. Two anions are bonded within 2.1 Å, or 2.3 with Cl. A metal's count of O leaves out an added O₂. Its bond to O is broken or made if it passes that length by 0.15 Å on both sides.", "film's_making": "The film is modelled by 8 cubic, periodic and stoichiometric cells of 162 atoms, with no surface and no hydrogen of their own. A learned potential cooled each from a melt, at 10 K/ps from 1,900 to 700 K, at no pressure. r²SCAN relaxed the cells to zero pressure, though a cube keeps a shear stress of about 1 GPa, and aged them: it put a vacancy (neutral, and +2) or a proton at each O, or a hydride beside each metal atom, relaxed, undid that and relaxed again, and kept any form that was over 0.04 eV lower with no O–O or metal–metal bond. A wider search can still find lower ones. A sputtered or ALD film isn't made so, and its structure may differ.", "known_errors": "At 14 sites of seven such defects in two compositions, r²SCAN's search was repeated with about twice the starts and paths. Two, of F and Cl in an O's place, found lower starts and hadn't ended. Of the others' 14 lowest barriers, eight stayed within 0.05 eV, and six fell, by 3 to 23%, so a lower hop is often missed. Converged again in cells four times as large, in r²SCAN at the lower cutoff, 13 barriers moved by 0.06 eV (root mean square; 4% of their mean), and one of them by about 20%. Another, which moves 26 atoms, didn't converge there. At the same structures, 94 r²SCAN barriers, none of them O₂'s, differed in VASP by 0.05 eV (root mean square; 4% of their mean), and the oxide ion's by 9%. Against the RPA at the same structures, 131 barriers of F, Cl, N₂ and the oxide ion differed by 8% in r²SCAN, 4% in HSE06, 5% in DD-PBE0 and 14% in HISS (root mean squares, over their mean of 1.3 eV). These defects' prefactors weren't tested, and nor was the harmonic approximation.", "lab_check": "We know of no measured barrier or rate that is surely this defect's, so these values are unchecked.", "cell": {"atoms": "Ga36 Zn36 O90", "side_Å": 12.66, "film's_density_g/cm³": 5.17}, "site": "cell 6, site 89 (Ga2Zn), an O that was chosen at random, apart from its cell's others", "charges": [{"charge": "+1", "start": {"it_is": "a fluoride ion", "its_anions": [{"atom": "F", "its_metals_(and_how_many_O_each_has)": "Ga at 1.84 Å (3 O), Zn at 2.08 Å (3 O)", "Bader_charge_e": -0.78}]}, "search": "18 relaxations at neighbouring places, 19 NEBs and 20 saddles, some of which may be the same", "hops": [{"hop": "F moves to another place", "its_move_Å": 2.42, "its_metals": {"kept": "Zn", "lost": "Ga", "gained": "Zn"}, "from_its_site_at_the_start_and_the_end_Å": [0.2, 2.6], "an_O_ends_within_1_Å_of_where_it_was": true, "saddles_on_the_way": 4, "film's_change": {"furthest_move": "O by 2.96 Å", "move_over_0.5_Å": "8 O, 1 F and 2 Ga", "bonds_broken": "5 Ga–O and 4 Zn–O", "bonds_made": "5 Ga–O and 2 Zn–O"}, "saddle": {"its_unstable_mode_moves_most": "F", "its_anions": [{"atom": "F", "its_metals_(and_how_many_O_each_has)": "Zn at 1.90 Å (3 O), Ga at 1.94 Å (4 O)", "Bader_charge_e": -0.78}], "atoms_within_3.5_Å_of_the_moving_F_xyz": "F 0.00 0.00 0.00; Zn 0.17 -0.60 -1.79; Ga 0.37 -0.62 1.80; O 1.62 -1.78 0.78; O -1.05 0.46 2.28; O -1.53 0.40 -2.12; O 1.90 0.45 2.06; Zn -2.55 1.15 1.06; Ga 3.00 -0.40 0.87; O 2.24 -1.12 -1.93; O -1.99 2.63 -0.19; Zn 2.24 2.36 -0.94; O 0.88 3.30 -0.08; Ga -1.69 2.25 -1.97", "imaginary_wavenumber_cm⁻¹": 62}, "end": {"it_is": "a fluoride ion", "its_anions": [{"atom": "F", "its_metals_(and_how_many_O_each_has)": "Zn at 1.93 Å (3 O), Zn at 2.10 Å (4 O)", "Bader_charge_e": -0.8}]}, "end_over_the_start_eV": {"r²SCAN": -1.22, "HSE06": -1.19, "DD-PBE0": -1.13, "HISS": -1.04, "HSE06, relaxed": -1.19}, "barrier_eV": {"r²SCAN": 1.1, "HSE06": 1.16, "DD-PBE0": 1.23, "HISS": 1.36, "HSE06, relaxed": 1.16}, "barrier's_range_across_methods": {"eV": 0.26, "percent_of_their_mean": 21}, "zero-point_change_eV": -0.05, "rates": {"100 °C": {"prefactor_THz": 50.0, "log10_of_the_rate_per_second": {"r²SCAN": -1.2, "HSE06": -1.9, "DD-PBE0": -3.0, "HISS": -4.7, "HSE06, relaxed": -1.9}, "range_in_decades": 3.5}, "250 °C": {"prefactor_THz": 41.0, "log10_of_the_rate_per_second": {"r²SCAN": 3.0, "HSE06": 2.5, "DD-PBE0": 1.7, "HISS": 0.5, "HSE06, relaxed": 2.5}, "range_in_decades": 2.5}, "400 °C": {"prefactor_THz": 37.0, "log10_of_the_rate_per_second": {"r²SCAN": 5.3, "HSE06": 4.9, "DD-PBE0": 4.3, "HISS": 3.4, "HSE06, relaxed": 4.9}, "range_in_decades": 1.9}}}], "barriers_of_the_other_hops_that_were_found,_in_r²SCAN_at_the_lower_cutoff_eV": [1.28, 1.96, 2.65], "notes": ["r²SCAN's search also met a minimum 1.22 eV under the start, with the defect 2.4 Å away and 11 of the atoms moved by over 0.5 Å."]}], "note_on_the_runs": "A run of rough relaxations has up to four, with the time of all and the steps of the longest.", "run_times": ["rough r²SCAN relaxations of a search, in our DFT code, 5 runs (162 atoms): 413 to 1,024 s each on 4 vCPUs (AMD EPYC, Intel Xeon).", "rough r²SCAN bands, with their saddles and descents, in our DFT code, 19 runs (162 atoms): 267 to 8,464 s each on 4 vCPUs (AMD EPYC, AMD EPYC 9755, Intel Xeon).", "r²SCAN saddle search and single point, in our DFT code (162 atoms): 264 s on 8 vCPUs (AMD EPYC 9755).", "single points in HSE06, DD-PBE0, HISS, with the search for lower states, in our DFT code, 2 runs (162 atoms): 39 to 40 s each on one H100.", "HSE06 saddle search and single point, in our DFT code (162 atoms): 25 s on one H100.", "r²SCAN relaxation and single point, in our DFT code (162 atoms): 200 s on 8 vCPUs (AMD EPYC).", "HSE06 relaxation and single point, in our DFT code (162 atoms): 30 s on one H100.", "the whole cell's rough r²SCAN force constants, by finite differences, in our DFT code, 2 runs (162 atoms): 208 to 209 s each on one H100."]}